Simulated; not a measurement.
{"reaction": "Ir(acac)(CO) + SiH4 → IrH(SiH3)(acac)(CO)", "what": "Oxidative addition in the gas: the metal inserts into the Si–H bond of SiH4.", "abbreviations": {"acac": "acetylacetonate, C5H7O2"}, "about": "One reaction of two uncharged molecules in the gas. The first is a precursor for atomic layer or chemical vapour deposition, a fragment of one or the product of its earlier exchanges, and the other a co-reactant, etchant, by-product or radical that it may meet. Such reactions run where doses overlap, and are only analogues of those on a surface. The reaction was listed by rule, so the same pair may react faster in another way, and its molecules may never have been made. Each is taken as a monomer, though some, such as BH3 and many of Al's, dimerise. Formulas show which atoms are joined, and no multiple bonds.", "method": {"program": "PySCF 2.15.1, in Gaussian basis sets with density fitting. Elements beyond Kr have scalar-relativistic core potentials, and lighter ones no relativity.", "search": "The learned potential OrbMol-v2 searched each molecule's shapes, conformers and spins. It sought the path from random guesses with the bonds half made, and by drawing the free molecules together, and followed each saddle down on both sides. Isomers of one complex are taken to interconvert freely.", "structures": "The lowest few forms of each molecule and the lowest path's saddles were relaxed in ωB97X-D3(BJ), in def2-TZVP with def2-SVP on C and H. So were that path's intermediates, and the reactants' complex and the deepest one where the potential binds them by over 34 kJ/mol, in one whole spin. That functional also gave the harmonic vibrations (by finite differences), the dipoles, the Mayer bond orders and the Hirshfeld charges, whose free atoms are spherical, spin-restricted Hartree–Fock ones.", "energies": "Single points on those structures in def2-TZVPD, with no counterpoise correction. ωB97M-V is the main method, and each molecule has the spin that is lowest in it. Open shells are unrestricted, and so is a singlet saddle, pair's complex or molecule with a partly filled d shell, where ωB97X-D3(BJ) finds that lower. Those states were tested for stability only in that functional, from which the others start. The d⁰ molecules of Cr, Ru and Os were tested too, unless a doubt says otherwise, but are taken as open shells only where all four functionals prefer that by 8 kJ/mol or more, since exact exchange favours it. Other singlet molecules are restricted and untested. r²SCAN has no exact exchange, and usually puts barriers too low. Spin–orbit coupling is left out, but for the levels of free O, OH and halogen atoms, which are from separate first-order PBE0 runs in our DFT code.", "thermal_terms": "Ideal gases at 1 bar, of rigid rotors with unscaled harmonic vibrations, each in one conformer. The entropy of modes under about 100 cm⁻¹ is damped by Grimme's formula. All the methods share these terms.", "rates": "Transition-state theory from the free reactants over each saddle, with Eckart's tunnelling. That is in series with their meeting, as hard spheres 5 Å across, and with the products' parting, by detailed balance with such a meeting (or for a single product, with its falling apart at kT/h). They're forward rates, in the limit of high pressure, with any complex in a steady state. An error of 10 kJ/mol changes one eightfold at 300 °C. The shared entropies' error can be tenfold too, and isn't in the spread."}, "known_errors": ["Against measurements on small molecules, ωB97M-V missed three of our five marks. Its reaction enthalpies are off by 7 kJ/mol on average (8%) in 27 cases with no transition metal, which passed, and by 20 (24%) in 14 with one, which missed. Its 16 rates of abstraction are off threefold on average, which passed. Its 12 other rates are off twentyfold, and their changes between like cases by 106%, which missed. The worst are its only two of transition metals: Ti(NMe2)4 with NH3 is ten million times too slow, for no known reason, and Fe(CO)4 with H2, which changes spin, 20,000 times too fast. Its 20 activation energies are off by 7 kJ/mol (42%), which missed. In that order CCSD(T), which lacks that Ti case, is off by 6%, 16%, elevenfold, eightfold and 21%. Four more cases have no calculated rate. Nearly all the rates are of silanes and germanes, and none is of Mo, W, Ru, Rh or Ir, nor of an exchange between centres, a silylation, an addition to an oxo or a transfer of O.", "In 47 random cases with a rate, most of them small, a separate search from other random starts gave one over ten times higher in 1 (2%), by 300,000 times, and over ten times lower in 2.", "DFT refines only the potential's lowest saddle for a stage, unless that fails. "], "molecules": {"Ir(acac)(CO)": {"spin": "singlet", "charges_e": ["Ir +0.11"], "dipole_D": 4.44, "symmetry_number": 1}, "SiH4": {"spin": "singlet", "reacting_bonds": ["Si–H 1.48 Å, order 0.96"], "charges_e": ["Si +0.29"], "dipole_D": 0.0, "symmetry_number": 12}, "IrH(SiH3)(acac)(CO)": {"spin": "singlet", "reacting_bonds": ["Ir–Si 2.30 Å, order 1.06", "Ir–H 1.58 Å, order 0.81"], "charges_e": ["Ir +0.13"], "dipole_D": 4.37, "symmetry_number": 1}}, "the_parted_bond_in_the_product": "Si–H 2.22 Å, order 0.16", "reaction_enthalpy_at_298_K_kJ_mol": {"ωB97M-V": -245.0, "PW6B95-D3(BJ)": -238.1, "PBE0-D3(BJ)": -252.8, "r²SCAN-D4": -255.3, "range": "17.2 kJ/mol, 7% of their mean size", "signs": "agree"}, "of_which_zero_point_kJ_mol": 9.1, "reaction_entropy_at_298_K_J_mol_K": -139.2, "ωB97M-V_reaction_free_energy_at_1_bar_kJ_mol": {"100 °C": -192.6, "200 °C": -178.0, "300 °C": -163.6, "400 °C": -149.3}, "paths": [{"whole_spin": "singlet", "tries": 80, "path": "The lowest found. A lower one may exist.", "stages": [{"no_barrier": "On the potential the free reactants can fall together into the product with no barrier. ωB97X-D3(BJ) single points at 24 places on that approach, from +3 to -272 kJ/mol over those molecules in their lowest spins, show none over 4 kJ/mol, though one between two of them wouldn't show, and that functional and basis tend to bind more than ωB97M-V does."}]}], "rates": {"no_saddle": "The methods enter only by the reaction's free energy, so their agreement says nothing of the rate's error.", "°C": [100, 200, 300, 400], "log10_rate_constant_cm3_per_molecule_and_s": {"hard spheres": [-9.4, -9.3, -9.3, -9.3]}, "ωB97M-V_log10_chance_per_collision": [0.0, 0.0, 0.0, 0.0], "ωB97M-V_limited_at_300_°C_by": "the reactants' meeting, so this is only a ceiling, and the need to line up can make the real rate far lower"}, "doubts": ["A single product has to lose its energy in collisions, so at a reactor's low pressure the rate can be far lower, or the product may fall apart in another way."], "run_times": ["search over shapes, conformers and spins, with the learned potential OrbMol-v2, 3 runs (5 to 22 atoms): 13 to 141 s each on 4 vCPUs (AMD EPYC, Intel Xeon).", "ωB97X-D3(BJ) relaxations and vibrations, and single points in four functionals, in PySCF (17 atoms): 4,318 s on 8 vCPUs (AMD EPYC).", "ωB97X-D3(BJ) relaxations and vibrations, and single points in four functionals, in PySCF (5 atoms): 24 s on 4 vCPUs (AMD EPYC).", "ωB97X-D3(BJ) relaxations and vibrations, and single points in four functionals, in PySCF (22 atoms): 1,332 s on 16 vCPUs (AMD EPYC).", "search for a reaction's path, with the learned potential OrbMol-v2 (22 atoms): 502 s on 16 vCPUs (AMD EPYC).", "ωB97X-D3(BJ) single points along a path, in PySCF (22 atoms): 992 s on 16 vCPUs (AMD EPYC).", "ωB97X-D3(BJ) relaxation of a complex, its vibrations, and single points in four functionals, in PySCF (22 atoms): 2,423 s on 16 vCPUs (AMD EPYC)."]}